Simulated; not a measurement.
{"formula": "YRh5Sn2", "space_group": "Immm", "property": "magnetic ground state among collinear orders", "method": {"name": "r²SCAN", "program": "dft", "known_error": "On metals with no moment on V to Ni or in an f shell in our tests, it told rightly whether a magnet has a net moment or is an antiferromagnet in 4 of 7, gave moments to 7 of 18 that have no magnetic order, and made weak magnets' moments several times too large. Its competing phases and elements may have used any of our builds. Put on one zero, their energies agreed within 0.13 meV per atom in nine of ten, but about one magnetic run in fifty ended in another state."}, "notes": ["The moments are spins alone, and a site's is that within a sphere whose radius is about 0.4 of its atom's shortest bond.", "A label such as Rh1 counts that element's sites, in the structure's order.", "The values with spin–orbit coupling rest on a further run, with no atom moved and the spins started along c. All the others leave it out.", "The magnetic orders were compared without spin–orbit coupling, which is strong on Rh, and can change which is lowest."], "caution": "Some of these results are doubtful; see the notes after them.", "values": {"magnetic_order": "ferromagnetic", "kind_of_order_is_decided_in_this_method": false, "net_moment_μB_per_formula_unit": 0.79, "magnetisation_T": 0.064, "site_moments_μB": {"Rh1": 0.31, "Rh2": 0.14}, "spin_polarisation_at_fermi_level_percent": -11, "with_spin_orbit": {"sizes_of_spin_moments_μB": {"Rh": {"from": 0.14, "to": 0.33}}, "net_spin_moment_μB_per_formula_unit": 0.83}, "without_it_on_the_same_k_points": {"sizes_of_spin_moments_μB": {"Rh": {"from": 0.15, "to": 0.34}}, "net_spin_moment_μB_per_formula_unit": 0.87}, "list_of_orders": [{"order": "parallel spins", "energy_meV_per_magnetic_atom": 0}, {"order": "spins opposed in none of the Rh1–Rh1 pairs at 5.94 Å and all at 6.98 Å", "energy_meV_per_magnetic_atom": 0.9}, {"order": "spins opposed in all of the Rh1–Rh1 pairs at 5.94 Å and half at 6.98 Å (0.2 μB on Rh)", "energy_meV_per_magnetic_atom": 1.1}, {"order": "no moments", "energy_meV_per_magnetic_atom": 5.8}]}, "structure": {"cell": {"a": 4.077, "b": 5.942, "c": 11.958}, "sites": [["Y", "2a", 0, 0, 0], ["Rh", "2d", 0.5, 0, 0.5], ["Rh", "8l", 0, 0.2271, 0.3845], ["Sn", "4j", 0.5, 0, 0.2822]], "relaxed_in": "r²SCAN", "starting_structure": "a guess, made by putting other elements into a known structure and scaling its cell"}, "ground_state": {"method": "r²SCAN", "program": "dft", "energy_above_hull_meV_per_atom": 136}, "notes_on_the_results": {"notes": ["By their coarse meshes of k-points, the list's energies can be several meV off.", "The polarisation is averaged over about 0.1 eV, and is negative since it favours the minority spin.", "In a separate calculation of its elastic constants at 0 K, a strain lowered the structure's energy, so it came out mechanically unstable. These values are for it undistorted.", "The crystal's relaxation moved far from the starting structure.", "The magnetic order is undecided, since the lowest states are too close to rank with confidence. One of them has opposed spins and no net moment, and the values are for another. DFT often gives a metal weak moments that the real one lacks, so this one's may not be real.", "This is the lowest state found from ten collinear starts. The list's distances and energies, per magnetic atom, are from rougher runs with fewer k-points, on the structure relaxed from parallel spins. With the full k-points, and relaxed only where that promised a gain, the best other state lies 3.2 meV per magnetic atom higher. The atoms that count as magnetic here are 1/5 of the Rh."]}}